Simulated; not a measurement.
{"material": "Pnma TiSi(001) on P2₁/c HfO₂(10-1)", "family": "metals on semiconductors and insulators", "design": {"substrate": "HfO2", "film": "TiSi", "fit": 1}, "method": "One abrupt interface between two stoichiometric slabs in vacuum, at 0 K, with the film strained to the substrate. Indices are on the axes of each space group's standard setting. Each crystal was relaxed beforehand in r²SCAN+rVV10 in VASP. The learned potential PET-MAD ranked its faces and endings, and with D3 chose the arrangement, and but for magnetic metals and some other magnets set the film's thinning and inner displacements and each slab's far face, which DFT holds as they are. r²SCAN+rVV10 in our DFT code (PAW, 480 eV, dipole correction) relaxed up to 6 Å on each side of the interface, and the same atoms of each slab alone, for up to three pairs of endings. The values are those of the pair with the highest work of separation less the cost of its two cuts, which is the potential's less what the bare slabs gain in DFT. Band edges are those of the unstrained bulk crystals in HSE06, plus any spin–orbit shift from r²SCAN in VASP, lined up by the atoms' potentials in each slab's middle, and followed to the interface along any field there.", "check_against_measurements": {"summary": "The barriers were compared with published measurements on 249 pairs, whatever face was measured and with a pair's two barriers related by its measured gap, and were 0.45 eV off for electrons and 0.53 for holes (root mean square), with the largest misses on wide gaps. Their differences between two substrates under one metal beat predicting none, though for electrons only narrowly without the gaps of over 5 eV, but those between two metals on one substrate didn't: they were 0.44 eV off against 0.38, though 70% of those measured at 0.2 eV or more had the right sign. The works were compared with those of 62 pairs, mostly from liquid drops on ceramics or glass and then raised by 28% (the median by which the solid metals' calculated surface energies exceed their liquids' measured surface tensions), and were 0.76 J/m² too high on average, most of all on nitrides, SiC and diamond, and their differences were worse than predicting none (1.04 against 0.54 J/m²). The dipole is unchecked. Where two metals' barriers were calculated to differ by 0.65 eV or more, the measured difference was typically a third of that, so a ranking of metals is the calculation's, and may not hold in real contacts. The 25 electron barriers that were calculated at 0.6 eV or less, with 1.5 eV or more for holes, were 0.5 eV too low on average. About a fifth of the library was added after this comparison: most of its magnets, ordered alloys and semimetals, every crystal of over 24 atoms, and those with Pr, Nd or a noble gas. Eleven electron barriers with those metals, seven of them Cr's, were then 0.77 eV off, or 0.43 without Cr on BN, which was 2.2 eV too low. Three more were stopped unfinished.", "properties": {"electron barrier": {"bar": "missed, with an error in a change of substrate of 0.63 eV, against a bar of 0.40 and 1.31 for predicting no change", "least_change_taken_as_resolved": "0.65 eV"}, "hole barrier": {"bar": "missed, with an error in a change of substrate of 0.80 eV, against a bar of 0.40 and 1.71 for predicting no change", "least_change_taken_as_resolved": "0.8 eV"}}, "failed": {"a barrier's change between two metals on one substrate": "an error of 0.44 eV, against a bar of 0.40 and 0.38 for predicting no change", "work of separation": "an error in a change of 1.04 J/m², against a bar of 0.45 and 0.54 for predicting no change"}}, "known_limit": "Against measurements of liquid metals on crystals with a gap, this method's works of separation did worse than predicting no change. They are those of ideal, clean faces, and can be many times the measured ones, above all on diamond, SiC and nitrides.", "warnings": ["Nothing tests how far the two crystals would react in time, or whether this interface could be grown. Other faces, endings or oxygen contents can give very different values."], "caution": "Some of these results are doubtful; see the notes after them.", "substrate": {"formula": "HfO2", "space_group": "P2_1/c", "lattice_lengths_A": [5.093, 5.17, 5.267], "face": "(10-1)", "cells_in_the_ending": 1, "outer_planes_before_relaxing": "O, HfO at 0.7 Å, HfO at 1.1 Å, O₂ at 1.9 Å (the cut goes through a plane of O₂, and leaves it partly filled, with O)", "on_the_relaxed_bare_face": "each element's outermost atom lies at a depth of 0.0 Å for O and 1.0 Å for Hf", "hse06_gap_eV": 5.67, "r2scan_rvv10_gap_without_spin_orbit_coupling_eV": 4.57, "spin_orbit_coupling_included": true, "bare_ionisation_energy_eV": 7.58, "bare_electron_affinity_eV": 1.91}, "film": {"formula": "TiSi", "space_group": "Pnma", "lattice_lengths_A": [6.5, 3.627, 4.988], "face": "(001)", "cells_in_the_ending": 1, "outer_planes_before_relaxing": "TiSi, TiSi at 1.2 Å, TiSi at 2.5 Å", "on_the_relaxed_bare_face": "each element's outermost atom lies at a depth of 0.0 Å for Si and 0.1 Å for Ti", "note": "The lattice lengths are the unstrained crystal's, and the bare levels the strained film's.", "bare_work_function_eV": 4.07}, "fit": "3 cells of TiSi(001) on 2 of HfO₂(10-1), with [100] along [101], in 69.3 Å² and 180 atoms; the film is strained by +3.1% and −5.0% in the plane and +0.8% along its normal", "values": {"electron_barrier_eV": 1.45, "hole_barrier_eV": 4.21, "work_of_separation_J_per_m2": 1.38, "shortest_distance_across_A": 1.73, "interface_dipole_eV": 0.7}, "standard_errors": {}, "definitions": {"electron_barrier_eV": "The substrate's conduction edge less the Fermi level.", "hole_barrier_eV": "The Fermi level less the substrate's valence edge.", "work_of_separation_J_per_m2": "The energy to part the interface into two relaxed slabs, with the film still strained.", "shortest_distance_across_A": "The shortest distance between an atom of the substrate and one of the film.", "interface_dipole_eV": "How far joining raises the film's levels against the substrate's, from where a common vacuum level puts them."}, "search": ["the learned potential PET-MAD, with D3's dispersion, relaxed 32 placings, and has a work of separation of 1.72 J/m² for this one", "HfO₂ ends, before relaxing and in one cell of its face, in O, HfO at 0.7 Å, HfO at 1.1 Å, O₂ at 1.9 Å (the cut goes through a plane of O₂, and leaves it partly filled, with O)", "TiSi ends, before relaxing and in one cell of its face, in TiSi, TiSi at 1.2 Å, TiSi at 2.5 Å"], "other_endings": [], "bonding": "shortest distance across 1.73 Å (Si–O, the film's atom first); contacts within 1.17 times their covalent radii and 0.7 Å of both atoms' shortest: Si–O 2.9 per nm² at 1.73–1.75 Å, Ti–O 5.8 per nm² at 2.03–2.34 Å, Si–Hf 4.3 per nm² at 2.76–3.04 Å", "structure": {"cell_A": [[0.0, 6.701, 0.0], [-10.341, 0.0, 0.0], [0.0, 0.0, 46.08]], "symbols": "O Hf O O Hf O O Hf O O Hf O O Hf O O Hf O O Hf O O Hf O O Hf O O Hf O O Hf O O Hf O O Hf O O Hf O O Hf O O Hf O O Hf O O Hf O O Hf O O Hf O O Hf O O Hf O O Hf O O Hf O O Hf O O Hf O O Hf O O Hf O O Hf O O Hf O O Hf O O Hf O O Hf O O Hf O O Hf O O Hf O O Hf O O Hf O O Hf O O Hf O Ti Si Si Ti Ti Si Si Ti Ti Si Si Ti Ti Si Si Ti Ti Si Si Ti Ti Si Si Ti Ti Si Si Ti Ti Si Si Ti Ti Si Si Ti Ti Si Si Ti Ti Si Si Ti Ti Si Si Ti Ti Si Si Ti Ti Si Si Ti Ti Si Si Ti", "substrate_atoms": 120, "positions_from_the_learned_potential_A": [[-0.41, 5.87, 7.04], [-0.17, 0.94, 7.98], [-1.22, 2.89, 7.95], [-3.94, 2.55, 8.16], [-5.08, 4.4, 8.35], [-4.2, 6.37, 9.0], [-1.67, 0.72, 9.2], [-2.43, 2.69, 9.64], [-1.32, 4.68, 9.85], [-3.84, 4.21, 10.19], [-2.79, 6.15, 10.4], [-3.46, 1.39, 10.93], [-0.88, 2.51, 11.12], [-0.22, 4.4, 11.76], [-1.24, 6.39, 11.91], [-3.92, 5.92, 12.18], [-4.96, 1.22, 12.29], [-4.32, 3.14, 12.95], [-1.74, 4.24, 13.12], [-2.37, 6.17, 13.75], [-1.33, 1.45, 13.89], [-3.84, 0.97, 14.15], [-2.8, 2.94, 14.29], [-3.43, 4.88, 14.93], [-0.85, 5.98, 15.09], [-0.21, 1.21, 15.73], [-1.25, 3.19, 15.87], [-3.92, 2.71, 16.13], [-4.96, 4.68, 16.27], [-4.32, 6.62, 16.9], [-1.74, 1.02, 17.07], [-2.37, 2.96, 17.7], [-1.33, 4.93, 17.84], [-3.84, 4.45, 18.1], [-2.8, 6.43, 18.24], [-3.43, 1.66, 18.88], [-0.85, 2.76, 19.04], [-0.21, 4.7, 19.68], [-1.25, 6.67, 19.82], [-3.92, 6.19, 20.08], [-4.96, 1.47, 20.22], [-4.32, 3.4, 20.85], [-1.74, 4.5, 21.02], [-2.36, 6.44, 21.64], [-1.32, 1.68, 21.84], [-3.84, 1.23, 22.06], [-2.8, 3.21, 22.15], [-3.43, 5.13, 22.8], [-0.9, 6.23, 23.15], [-0.19, 1.46, 23.66], [-1.21, 3.44, 23.79], [-3.89, 2.97, 24.02], [-4.96, 4.97, 24.14], [-4.24, 0.19, 24.72], [-1.6, 1.29, 25.17], [-2.41, 3.23, 25.51], [-1.37, 5.08, 25.93], [-3.92, 4.73, 25.96], [-2.84, 6.65, 26.14], [-3.59, 1.86, 26.68], [-5.58, 5.87, 7.04], [-5.34, 0.94, 7.98], [-6.39, 2.89, 7.95], [-9.11, 2.55, 8.16], [-10.25, 4.4, 8.35], [-9.37, 6.37, 9.0], [-6.84, 0.72, 9.2], [-7.6, 2.69, 9.64], [-6.49, 4.68, 9.85], [-9.01, 4.21, 10.19], [-7.96, 6.15, 10.4], [-8.63, 1.39, 10.93], [-6.05, 2.51, 11.12], [-5.39, 4.4, 11.76], [-6.41, 6.39, 11.91], [-9.09, 5.92, 12.18], [-10.13, 1.22, 12.29], [-9.49, 3.14, 12.95], [-6.91, 4.24, 13.12], [-7.54, 6.17, 13.75], [-6.5, 1.45, 13.89], [-9.01, 0.97, 14.15], [-7.97, 2.94, 14.29], [-8.6, 4.88, 14.93], [-6.02, 5.98, 15.09], [-5.38, 1.21, 15.73], [-6.42, 3.19, 15.87], [-9.09, 2.71, 16.13], [-10.13, 4.68, 16.27], [-9.49, 6.62, 16.9], [-6.91, 1.02, 17.07], [-7.54, 2.96, 17.7], [-6.5, 4.93, 17.84], [-9.01, 4.45, 18.1], [-7.97, 6.43, 18.24], [-8.6, 1.66, 18.88], [-6.02, 2.76, 19.04], [-5.38, 4.7, 19.68], [-6.42, 6.67, 19.82], [-9.09, 6.19, 20.08], [-10.13, 1.47, 20.22], [-9.49, 3.4, 20.85], [-6.91, 4.5, 21.02], [-7.56, 6.44, 21.63], [-6.52, 1.71, 21.79], [-9.03, 1.23, 22.1], [-7.99, 3.22, 22.17], [-8.64, 5.12, 22.86], [-6.07, 6.28, 23.03], [-5.38, 1.48, 23.6], [-6.38, 3.43, 23.72], [-9.04, 2.96, 24.13], [-10.1, 4.96, 24.29], [-9.4, 0.16, 24.84], [-6.79, 1.35, 25.16], [-7.47, 3.32, 25.51], [-6.49, 5.2, 25.62], [-8.89, 4.72, 26.13], [-7.89, 6.68, 26.16], [-8.87, 1.86, 26.92], [-1.43, 1.04, 38.93], [-3.16, 5.99, 39.04], [-3.16, 2.75, 38.13], [-1.43, 4.63, 37.84], [-3.16, 0.29, 36.6], [-1.43, 2.16, 36.54], [-1.43, 5.5, 35.46], [-3.16, 3.64, 35.39], [-1.43, 1.27, 34.13], [-3.16, 6.1, 34.01], [-3.16, 2.75, 32.98], [-1.43, 4.6, 32.89], [-3.16, 0.26, 31.59], [-1.44, 2.15, 31.58], [-1.41, 5.47, 30.49], [-3.16, 3.64, 30.42], [-1.43, 1.21, 29.32], [-3.11, 6.08, 28.91], [-3.03, 2.7, 28.09], [-1.31, 4.49, 27.97], [-4.88, 1.04, 38.93], [-6.6, 5.99, 39.04], [-6.6, 2.75, 38.13], [-4.88, 4.63, 37.84], [-6.6, 0.29, 36.6], [-4.88, 2.16, 36.54], [-4.88, 5.5, 35.46], [-6.6, 3.64, 35.39], [-4.88, 1.27, 34.13], [-6.6, 6.1, 34.01], [-6.6, 2.75, 32.98], [-4.88, 4.62, 32.85], [-6.6, 0.27, 31.57], [-4.88, 2.13, 31.52], [-4.89, 5.5, 30.41], [-6.62, 3.65, 30.4], [-4.86, 1.25, 29.16], [-6.66, 6.11, 28.85], [-6.48, 2.76, 28.01], [-4.85, 4.59, 27.79], [-8.33, 1.04, 38.93], [-10.05, 5.99, 39.04], [-10.05, 2.75, 38.13], [-8.33, 4.63, 37.84], [-10.05, 0.29, 36.6], [-8.33, 2.16, 36.54], [-8.33, 5.5, 35.46], [-10.05, 3.64, 35.39], [-8.33, 1.27, 34.13], [-10.05, 6.1, 34.01], [-10.05, 2.75, 32.98], [-8.32, 4.61, 32.88], [-10.06, 0.28, 31.63], [-8.32, 2.13, 31.53], [-8.35, 5.49, 30.49], [-10.05, 3.55, 30.33], [-8.32, 1.31, 29.12], [-10.05, 6.15, 28.95], [-10.28, 2.43, 27.78], [-8.48, 4.37, 28.12]], "relaxed_positions_A": [[-0.41, 5.87, 7.04], [-0.17, 0.94, 7.98], [-1.22, 2.89, 7.95], [-3.94, 2.55, 8.16], [-5.08, 4.4, 8.35], [-4.2, 6.37, 9.0], [-1.67, 0.72, 9.2], [-2.43, 2.69, 9.64], [-1.32, 4.68, 9.85], [-3.84, 4.21, 10.19], [-2.79, 6.15, 10.4], [-3.46, 1.39, 10.93], [-0.88, 2.51, 11.12], [-0.22, 4.4, 11.76], [-1.24, 6.39, 11.91], [-3.92, 5.92, 12.18], [-4.96, 1.22, 12.29], [-4.32, 3.14, 12.95], [-1.74, 4.24, 13.12], [-2.37, 6.17, 13.75], [-1.33, 1.45, 13.89], [-3.84, 0.97, 14.15], [-2.8, 2.94, 14.29], [-3.43, 4.88, 14.93], [-0.85, 5.98, 15.09], [-0.21, 1.21, 15.73], [-1.25, 3.19, 15.87], [-3.92, 2.71, 16.13], [-4.96, 4.68, 16.27], [-4.32, 6.62, 16.9], [-1.74, 1.02, 17.07], [-2.37, 2.96, 17.7], [-1.33, 4.93, 17.84], [-3.84, 4.45, 18.1], [-2.8, 6.43, 18.24], [-3.43, 1.66, 18.88], [-0.85, 2.76, 19.04], [-0.21, 4.7, 19.68], [-1.25, 6.67, 19.82], [-3.92, 6.19, 20.08], [-4.96, 1.47, 20.22], [-4.32, 3.4, 20.85], [-1.74, 4.5, 21.02], [-2.36, 6.43, 21.67], [-1.31, 1.69, 21.83], [-3.83, 1.23, 22.04], [-2.79, 3.21, 22.17], [-3.42, 5.13, 22.8], [-0.87, 6.24, 23.11], [-0.2, 1.46, 23.68], [-1.21, 3.45, 23.77], [-3.89, 2.98, 24.0], [-4.97, 4.97, 24.15], [-4.22, 0.19, 24.71], [-1.62, 1.3, 25.13], [-2.41, 3.25, 25.52], [-1.38, 5.12, 25.87], [-3.95, 4.74, 25.95], [-2.83, 6.66, 26.18], [-3.61, 1.91, 26.6], [-5.58, 5.87, 7.04], [-5.34, 0.94, 7.98], [-6.39, 2.89, 7.95], [-9.11, 2.55, 8.16], [-10.25, 4.4, 8.35], [-9.37, 6.37, 9.0], [-6.84, 0.72, 9.2], [-7.6, 2.69, 9.64], [-6.49, 4.68, 9.85], [-9.01, 4.21, 10.19], [-7.96, 6.15, 10.4], [-8.63, 1.39, 10.93], [-6.05, 2.51, 11.12], [-5.39, 4.4, 11.76], [-6.41, 6.39, 11.91], [-9.09, 5.92, 12.18], [-10.13, 1.22, 12.29], [-9.49, 3.14, 12.95], [-6.91, 4.24, 13.12], [-7.54, 6.17, 13.75], [-6.5, 1.45, 13.89], [-9.01, 0.97, 14.15], [-7.97, 2.94, 14.29], [-8.6, 4.88, 14.93], [-6.02, 5.98, 15.09], [-5.38, 1.21, 15.73], [-6.42, 3.19, 15.87], [-9.09, 2.71, 16.13], [-10.13, 4.68, 16.27], [-9.49, 6.62, 16.9], [-6.91, 1.02, 17.07], [-7.54, 2.96, 17.7], [-6.5, 4.93, 17.84], [-9.01, 4.45, 18.1], [-7.97, 6.43, 18.24], [-8.6, 1.66, 18.88], [-6.02, 2.76, 19.04], [-5.38, 4.7, 19.68], [-6.42, 6.67, 19.82], [-9.09, 6.19, 20.08], [-10.13, 1.47, 20.22], [-9.49, 3.4, 20.85], [-6.91, 4.5, 21.02], [-7.56, 6.44, 21.66], [-6.52, 1.72, 21.78], [-9.01, 1.24, 22.08], [-7.98, 3.22, 22.19], [-8.62, 5.13, 22.86], [-6.03, 6.28, 22.98], [-5.36, 1.47, 23.62], [-6.38, 3.42, 23.71], [-9.06, 2.97, 24.11], [-10.12, 4.96, 24.31], [-9.4, 0.18, 24.83], [-6.8, 1.35, 25.12], [-7.48, 3.32, 25.51], [-6.54, 5.22, 25.53], [-8.9, 4.73, 26.1], [-7.9, 6.67, 26.17], [-8.87, 1.87, 26.92], [-1.43, 1.03, 38.98], [-3.16, 5.97, 39.09], [-3.16, 2.74, 38.18], [-1.43, 4.61, 37.88], [-3.16, 0.27, 36.65], [-1.43, 2.15, 36.59], [-1.43, 5.48, 35.51], [-3.15, 3.62, 35.44], [-1.43, 1.25, 34.17], [-3.15, 6.08, 34.06], [-3.15, 2.73, 33.03], [-1.43, 4.6, 32.92], [-3.16, 0.24, 31.64], [-1.43, 2.14, 31.62], [-1.41, 5.45, 30.5], [-3.16, 3.6, 30.42], [-1.42, 1.19, 29.36], [-3.11, 6.11, 28.93], [-2.99, 2.6, 28.06], [-1.35, 4.48, 28.0], [-4.88, 1.03, 38.98], [-6.6, 5.97, 39.09], [-6.6, 2.74, 38.18], [-4.88, 4.61, 37.88], [-6.6, 0.27, 36.65], [-4.88, 2.15, 36.59], [-4.88, 5.48, 35.51], [-6.6, 3.62, 35.44], [-4.88, 1.25, 34.17], [-6.6, 6.08, 34.06], [-6.6, 2.73, 33.03], [-4.88, 4.61, 32.89], [-6.59, 0.24, 31.62], [-4.88, 2.12, 31.56], [-4.88, 5.47, 30.43], [-6.63, 3.63, 30.42], [-4.89, 1.25, 29.19], [-6.64, 6.04, 28.86], [-6.47, 2.8, 28.03], [-4.73, 4.57, 27.82], [-8.33, 1.03, 38.98], [-10.05, 5.97, 39.09], [-10.05, 2.74, 38.18], [-8.33, 4.61, 37.88], [-10.05, 0.27, 36.65], [-8.33, 2.15, 36.59], [-8.32, 5.48, 35.51], [-10.05, 3.62, 35.44], [-8.32, 1.25, 34.17], [-10.05, 6.08, 34.06], [-10.05, 2.73, 33.03], [-8.32, 4.6, 32.9], [-10.06, 0.26, 31.66], [-8.32, 2.11, 31.55], [-8.36, 5.48, 30.49], [-10.05, 3.53, 30.34], [-8.31, 1.3, 29.12], [-10.05, 6.15, 28.92], [-10.35, 2.37, 27.71], [-8.52, 4.36, 28.12]], "largest_force_eV_per_A": 0.027}, "notes_on_the_results": {"warnings": ["HfO₂'s bare levels, and so the dipole, are those of its partly filled plane, and may be far from a real surface's. So may the line-up, where the crystals hardly bond."]}, "run_times": ["structure search with the learned potential PET-MAD and D3 (180 atoms): 492 s on 16 vCPUs (AMD EPYC).", "r²SCAN+rVV10 potentials and edges of a bulk crystal in our DFT code (12 atoms): 13 s on 16 vCPUs (AMD EPYC).", "HSE06 band edges of a bulk crystal in our DFT code (12 atoms): 9 s on 16 vCPUs (AMD EPYC).", "r²SCAN+rVV10 relaxation of a slab in our DFT code, 3 runs (60 to 180 atoms): 69 to 1,247 s each on 16 vCPUs (AMD EPYC, Intel Xeon).", "r²SCAN+rVV10 single point of a slab in our DFT code (180 atoms): 371 s on 60 vCPUs (AMD EPYC).", "r²SCAN+rVV10 single point of a slab in our DFT code, 2 runs (60 to 120 atoms): 47 to 339 s each on 16 vCPUs (AMD EPYC, Intel Xeon)."]}